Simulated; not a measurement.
{"material": "R-3c CaCO₃(0001) on R-3m YOF(0001)", "family": "junctions of semiconductors and insulators", "design": {"substrate": "YOF", "film": "CaCO3", "fit": 1}, "method": "One abrupt interface between two stoichiometric slabs in vacuum, at 0 K, with the film strained to the substrate. Indices are on the axes of each space group's standard setting. Each crystal was relaxed beforehand in r²SCAN+rVV10 in VASP. The learned potential PET-MAD ranked its faces and endings, and with D3 chose the arrangement, and but for magnetic metals and some other magnets set the film's thinning and inner displacements and each slab's far face, which DFT holds as they are. r²SCAN+rVV10 in our DFT code (PAW, 480 eV, dipole correction) relaxed up to 6 Å on each side of the interface, and the same atoms of each slab alone, for up to three pairs of endings. The values are those of the pair with the highest work of separation less the cost of its two cuts, which is the potential's less what the bare slabs gain in DFT. Band edges are those of the unstrained bulk crystals in HSE06, plus any spin–orbit shift from r²SCAN in VASP, lined up by the atoms' potentials in each slab's middle, and followed to the interface along any field there.", "check_against_measurements": {"summary": "The valence offsets were compared with published measurements on 103 pairs, whatever face was measured, and the conduction offsets on 40, many of them derived from measured gaps. They were 0.91 and 0.93 eV off (root mean square). Half of the valence offsets were within 0.38 eV, but 19 missed by over 1 eV, and the worst by 3.9 eV. Sorted afterwards, those with a face that is said to be made neutral by a partly filled plane, or with a warning of a field, did no better than predicting no change, and those with a gap of over 6 eV were about 1.2 eV off. The work and the dipole are unchecked. About a fifth of the library was added after this comparison: most of its magnets, ordered alloys and semimetals, every crystal of over 24 atoms, and those with Pr, Nd or a noble gas.", "properties": {"valence offset": {"bar": "missed, with a mean error in a change of 0.92 eV, against a bar of 0.35 and 1.76 for predicting no change", "least_change_taken_as_resolved": "0.95 eV"}, "conduction offset": {"bar": "missed, with a mean error in a change of 0.70 eV, against a bar of 0.35 and 1.42 for predicting no change", "least_change_taken_as_resolved": "0.95 eV"}}}, "known_limit": "Our DFT code often warns that a k-mesh, which is shifted off Γ, lacks the crystal's symmetry. For 107 bulk crystals with that warning, the HSE06 gaps were within 0.1 eV of VASP's. Its effect on the slabs is untested.", "warnings": ["Nothing tests how far the two crystals would react in time, or whether this interface could be grown. Other faces, endings or oxygen contents can give very different values."], "caution": "Some of these results are doubtful; see the notes after them.", "substrate": {"formula": "YOF", "space_group": "R-3m", "lattice_lengths_A": [3.786, 3.786, 18.832], "face": "(0001)", "cells_in_the_ending": 1, "outer_planes_before_relaxing": "F, Y at 1.0 Å, O at 1.6 Å", "on_the_relaxed_bare_face": "each element's outermost atom lies at a depth of 0.0 Å for F, 1.1 Å for Y and 1.6 Å for O", "hse06_gap_eV": 6.66, "r2scan_rvv10_gap_without_spin_orbit_coupling_eV": 5.47, "spin_orbit_coupling_included": true, "bare_ionisation_energy_eV": 7.53, "bare_electron_affinity_eV": 0.87}, "film": {"formula": "CaCO3", "space_group": "R-3c", "lattice_lengths_A": [5.006, 5.006, 16.782], "face": "(0001)", "cells_in_the_ending": 2, "outer_planes_before_relaxing": "CO₃, Ca₂ at 1.4 Å, C₂O₆ at 2.8 Å", "on_the_relaxed_bare_face": "each element's outermost atom lies at a depth of 0.0 Å for O, 0.1 Å for C and 1.0 Å for Ca", "note": "The lattice lengths are the unstrained crystal's, and the bare levels the strained film's.", "hse06_gap_eV": 7.13, "r2scan_rvv10_gap_without_spin_orbit_coupling_eV": 5.76, "spin_orbit_coupling_included": false, "bare_ionisation_energy_eV": 7.42, "bare_electron_affinity_eV": 0.29}, "fit": "4 cells of CaCO₃(0001) on 7 of YOF(0001), with [2-1-10] along [41-50], in 86.9 Å² and 266 atoms; the film is strained by +0.0% and +0.0% in the plane and −0.5% along its normal", "values": {"valence_offset_eV": 0.44, "conduction_offset_eV": 0.92, "work_of_separation_J_per_m2": 0.71, "shortest_distance_across_A": 2.22, "interface_dipole_eV": 0.33, "alignment": "staggered (type II), with the lower conduction edge in YOF and the higher valence edge in CaCO₃"}, "standard_errors": {}, "definitions": {"valence_offset_eV": "The film's valence edge less the substrate's.", "conduction_offset_eV": "The film's conduction edge less the substrate's.", "work_of_separation_J_per_m2": "The energy to part the interface into two relaxed slabs, with the film still strained.", "shortest_distance_across_A": "The shortest distance between an atom of the substrate and one of the film.", "interface_dipole_eV": "How far joining raises the film's levels against the substrate's, from where a common vacuum level puts them."}, "search": ["the learned potential PET-MAD, with D3's dispersion, relaxed 64 placings of 2 pairs of endings, and has a work of separation of 0.73 J/m² for this one", "YOF ends, before relaxing and in one cell of its face, in F, Y at 1.0 Å, O at 1.6 Å", "CaCO₃(0001) is made neutral by a partly filled outer plane, and ends, before relaxing and in 2 cells of its face, in CO₃, Ca₂ at 1.4 Å, C₂O₆ at 2.8 Å"], "other_endings": ["in the same DFT with CaCO₃ ending in Ca, C₂O₆ at 1.4 Å, Ca₂ at 2.8 Å, which ranks 0.26 J/m² behind: valence offset +1.17 eV, conduction offset +1.64 eV, dipole −0.13 eV and work of separation 0.56 J/m², with a bare ionisation energy of 6.24 eV for CaCO₃ and O–Y nearest across (its joined cell's furthest atom, of O, moved 2.05 Å; less sure, for a rearranged joined cell)"], "bonding": "shortest distance across 2.22 Å (Ca–F, the film's atom first); contacts within 1.17 times their covalent radii and 0.7 Å of both atoms' shortest: Ca–F 5.8 per nm² at 2.22–2.47 Å, O–Y 5.8 per nm² at 2.32–2.51 Å, C–Y 1.2 per nm² at 3.03 Å", "structure": {"cell_A": [[-1.893, 9.836, 0.0], [-7.572, -6.558, 0.0], [0.0, 0.0, 51.2]], "symbols": "F Y O O Y F F Y O O Y F F Y O O Y F F Y O O Y F F Y O O Y F F Y O O Y F F Y O O Y F F Y O O Y F F Y O O Y F F Y O O Y F F Y O O Y F F Y O O Y F F Y O O Y F F Y O O Y F F Y O O Y F F Y O O Y F F Y O O Y F F Y O O Y F F Y O O Y F F Y O O Y F F Y O O Y F C O O O Ca Ca C O O O C O O O Ca Ca C O O O C O O O Ca Ca C O O O C O O O Ca Ca C O O O C O O O Ca Ca C O O O C O O O Ca Ca C O O O C O O O Ca Ca O O C O C O O O Ca Ca C O O O C O O O Ca Ca C O O O C O O O Ca Ca C O O O C O O O Ca Ca C O O O C O O O Ca Ca C O O O C O O O Ca Ca C O O O C O O O Ca Ca O O C O", "substrate_atoms": 126, "positions_from_the_learned_potential_A": [[-3.78, -2.18, 6.66], [-5.68, -1.09, 7.72], [-5.68, -3.28, 8.29], [-5.68, -1.09, 9.97], [-7.57, 0.0, 10.54], [-3.79, -2.19, 11.6], [-3.79, -0.0, 12.95], [-3.79, -2.19, 14.0], [-5.68, -1.09, 14.55], [-3.79, -2.19, 16.27], [-5.68, -1.09, 16.83], [-5.68, -3.28, 17.87], [-5.7, -1.1, 19.28], [-7.59, -0.06, 20.31], [-3.8, -2.17, 20.85], [-3.85, 0.05, 22.57], [-3.71, -2.17, 23.08], [-7.19, -1.73, 25.34], [-5.68, 1.1, 6.66], [-7.57, 2.19, 7.72], [-7.57, 0.0, 8.29], [-7.57, 2.19, 9.97], [-0.0, 0.0, 10.54], [-5.68, 1.09, 11.6], [-5.68, 3.28, 12.95], [-5.68, 1.09, 14.0], [-7.57, 2.19, 14.55], [-5.68, 1.09, 16.27], [-7.57, 2.19, 16.83], [-7.57, 0.0, 17.87], [-7.59, 2.22, 19.26], [-9.42, 3.3, 20.29], [-5.72, 1.12, 20.81], [-5.59, 3.35, 22.64], [-5.73, 1.11, 23.01], [-7.55, 2.12, 23.62], [-1.89, 1.1, 6.66], [-3.79, 2.19, 7.72], [-3.78, 0.0, 8.29], [-3.79, 2.19, 9.97], [-5.68, 3.28, 10.54], [-1.89, 1.09, 11.6], [-1.89, 3.28, 12.95], [-1.89, 1.09, 14.0], [-3.79, 2.19, 14.55], [-1.89, 1.09, 16.27], [-3.79, 2.19, 16.83], [-3.79, 0.0, 17.87], [-3.8, 2.18, 19.25], [-5.67, 3.33, 20.3], [-1.91, 1.09, 20.85], [-1.99, 3.23, 22.7], [-1.84, 1.02, 23.1], [-4.08, 3.67, 25.23], [-3.78, 4.38, 6.66], [-5.68, 5.46, 7.72], [-5.68, 3.28, 8.29], [-5.68, 5.47, 9.97], [-5.68, -3.28, 10.54], [-3.79, 4.37, 11.6], [-3.79, 6.56, 12.95], [-3.79, 4.37, 14.0], [-5.68, 5.46, 14.55], [-3.79, 4.37, 16.27], [-5.68, 5.46, 16.83], [-5.68, 3.28, 17.87], [-5.68, 5.48, 19.26], [-5.71, -3.27, 20.33], [-3.77, 4.37, 20.83], [-3.81, 6.5, 22.52], [-3.78, 4.44, 23.21], [-5.81, 5.86, 24.55], [-7.57, 4.38, 6.66], [-7.57, -4.37, 7.72], [-9.46, 3.28, 8.29], [-7.57, -4.37, 9.97], [-1.89, 3.28, 10.54], [-7.57, 4.37, 11.6], [-5.68, -3.28, 12.95], [-7.57, 4.37, 14.0], [-7.57, -4.37, 14.55], [-7.57, 4.37, 16.27], [-7.57, -4.37, 16.83], [-9.47, 3.28, 17.87], [-7.55, -4.4, 19.26], [-1.93, 3.26, 20.3], [-7.52, 4.42, 20.93], [-5.72, -3.21, 22.7], [-7.58, 4.39, 23.24], [-7.71, -4.51, 24.42], [-7.57, -2.18, 6.66], [-1.89, 5.46, 7.72], [-1.89, 3.28, 8.29], [-1.89, 5.47, 9.97], [-3.79, 6.56, 10.54], [-7.57, -2.19, 11.6], [-7.57, -0.0, 12.95], [-7.57, -2.19, 14.0], [-1.89, 5.46, 14.55], [-7.57, -2.19, 16.27], [-1.89, 5.46, 16.83], [-1.89, 3.28, 17.87], [-1.89, 5.47, 19.25], [-3.79, 6.54, 20.27], [-7.63, -2.26, 20.88], [-7.5, -0.18, 22.6], [-7.66, -2.28, 23.24], [-2.01, 5.66, 24.37], [-1.89, 7.65, 6.66], [-1.89, -1.09, 7.72], [-3.78, 6.56, 8.29], [-1.89, -1.09, 9.97], [-3.79, 0.0, 10.54], [-1.89, 7.65, 11.6], [-1.89, 9.84, 12.95], [-1.89, 7.65, 14.0], [-1.89, -1.09, 14.55], [-1.89, 7.65, 16.27], [-1.89, -1.09, 16.83], [-3.79, 6.56, 17.87], [-1.88, -1.1, 19.27], [-3.79, 0.01, 20.27], [-1.86, 7.64, 20.89], [-7.54, -6.46, 22.51], [-1.9, 7.67, 23.1], [-1.83, -1.15, 23.81], [-6.33, -0.11, 44.46], [-6.94, -1.22, 44.54], [-6.98, 1.01, 44.44], [-2.21, 8.14, 44.27], [-1.31, 6.14, 43.48], [-5.32, 2.08, 43.23], [-8.01, 1.97, 41.77], [-4.08, 3.89, 42.28], [-7.09, 2.85, 41.96], [-8.26, -2.52, 42.11], [-7.08, -3.02, 42.12], [-7.74, 0.72, 41.77], [-3.2, 5.91, 41.94], [-9.22, 2.37, 41.61], [-2.38, 3.14, 40.63], [-6.17, -0.37, 40.47], [-1.43, 5.75, 39.14], [-0.69, 2.1, 39.14], [-2.43, 4.94, 39.14], [-8.76, 3.66, 39.14], [-5.22, 2.47, 39.14], [-1.64, 7.02, 39.14], [-6.21, 1.67, 39.14], [-7.81, -1.26, 39.14], [-7.11, -2.99, 37.74], [-8.06, 1.93, 37.74], [-6.17, -0.26, 36.33], [-2.18, 1.76, 36.33], [-2.33, 8.75, 36.33], [-3.58, 3.48, 36.33], [-2.38, 3.02, 36.33], [-3.12, 6.67, 36.33], [-1.39, 3.83, 36.33], [-7.36, 0.2, 36.33], [-5.22, 2.48, 34.95], [-1.43, 5.75, 34.95], [-7.11, -2.99, 33.57], [-8.26, 3.19, 33.57], [-0.53, 2.76, 33.57], [-6.86, 1.47, 33.57], [-8.06, 1.93, 33.57], [-7.32, -1.73, 33.57], [-1.48, 7.68, 33.57], [-3.08, 4.75, 33.57], [-2.38, 3.02, 32.17], [-6.17, -0.26, 32.17], [-1.5, 5.73, 30.83], [-2.08, 9.42, 30.78], [-8.13, 0.02, 30.95], [-6.42, 2.83, 30.83], [-5.18, 2.5, 30.9], [-1.24, 4.47, 30.74], [-4.29, 3.43, 30.84], [-2.72, 6.15, 30.81], [-7.96, 1.74, 29.39], [-7.18, -2.95, 29.34], [-2.41, 3.23, 27.89], [-5.78, 0.94, 28.43], [-3.44, 2.49, 28.07], [-2.16, 7.52, 28.13], [-5.98, -0.31, 28.21], [-2.54, 4.5, 27.8], [-7.18, -0.79, 28.26], [-1.24, 2.7, 27.83], [-5.35, 2.62, 26.67], [-8.73, -0.55, 26.54], [-7.39, 1.47, 26.35], [-1.77, 8.61, 25.5], [-8.13, 2.35, 25.81], [-7.69, 3.56, 25.61], [-3.49, 8.09, 44.46], [-4.1, 6.98, 44.54], [-2.25, -0.63, 44.44], [-5.04, -0.06, 44.27], [-4.14, -2.05, 43.48], [-0.58, 0.44, 43.23], [-3.28, 0.34, 41.77], [-6.92, -4.31, 42.28], [-2.36, 1.21, 41.96], [-5.42, 5.68, 42.11], [-4.24, 5.17, 42.12], [-3.0, -0.91, 41.77], [-6.04, -2.29, 41.94], [-4.49, 0.73, 41.61], [-7.11, 4.78, 40.63], [-3.33, 7.83, 40.47], [-4.27, -2.44, 39.14], [-5.42, 3.74, 39.14], [-5.26, -3.25, 39.14], [-4.02, 2.02, 39.14], [-0.49, 0.83, 39.14], [-4.48, -1.18, 39.14], [-1.48, 0.03, 39.14], [-4.97, 6.94, 39.14], [-4.27, 5.21, 37.74], [-3.33, 0.29, 37.74], [-3.33, 7.94, 36.33], [-6.91, 3.4, 36.33], [-5.17, 0.55, 36.33], [-6.41, -4.72, 36.33], [-7.11, 4.66, 36.33], [-5.96, -1.52, 36.33], [-6.12, 5.47, 36.33], [-2.63, -1.44, 36.33], [-0.49, 0.84, 34.95], [-4.27, -2.44, 34.95], [-4.27, 5.21, 33.57], [-3.53, 1.55, 33.57], [-5.26, 4.4, 33.57], [-2.13, -0.17, 33.57], [-3.33, 0.29, 33.57], [-4.48, 6.47, 33.57], [-4.32, -0.52, 33.57], [-5.92, -3.45, 33.57], [-7.11, 4.66, 32.17], [-3.33, 7.94, 32.17], [-4.31, -2.42, 30.7], [-4.82, 1.28, 31.01], [-3.34, -1.58, 30.73], [-1.71, 1.22, 30.7], [-0.48, 0.84, 30.74], [-5.97, 6.15, 30.64], [-7.11, -4.83, 30.78], [-5.53, -2.02, 30.76], [-3.42, 0.38, 29.3], [-4.24, 5.2, 29.31], [-7.33, 4.68, 27.95], [-1.71, -0.62, 27.96], [-8.08, 3.71, 28.26], [-4.98, -1.09, 28.03], [-3.35, 7.96, 27.98], [-5.98, -4.03, 27.64], [-4.31, 7.1, 27.86], [-6.04, 4.57, 27.88], [-0.53, 0.91, 26.55], [-4.31, -2.84, 26.63], [-3.94, -1.1, 25.24], [-4.9, 0.88, 25.16], [-3.82, 0.17, 25.27], [-2.69, 0.77, 25.37]], "relaxed_positions_A": [[-3.78, -2.18, 6.66], [-5.68, -1.09, 7.72], [-5.68, -3.28, 8.29], [-5.68, -1.09, 9.97], [-7.57, 0.0, 10.54], [-3.79, -2.19, 11.6], [-3.79, 0.0, 12.95], [-3.79, -2.19, 14.0], [-5.68, -1.09, 14.55], [-3.79, -2.19, 16.27], [-5.68, -1.09, 16.83], [-5.68, -3.28, 17.87], [-5.7, -1.1, 19.25], [-7.58, -0.06, 20.29], [-3.79, -2.17, 20.82], [-3.85, 0.05, 22.54], [-3.72, -2.18, 23.06], [-7.15, -1.77, 25.29], [-5.68, 1.1, 6.66], [-7.57, 2.19, 7.72], [-7.57, 0.0, 8.29], [-7.57, 2.19, 9.97], [-0.0, 0.0, 10.54], [-5.68, 1.09, 11.6], [-5.68, 3.28, 12.95], [-5.68, 1.09, 14.0], [-7.57, 2.19, 14.55], [-5.68, 1.09, 16.27], [-7.57, 2.19, 16.83], [-7.57, 0.0, 17.87], [-7.59, 2.21, 19.24], [-9.42, 3.3, 20.27], [-5.72, 1.12, 20.79], [-5.56, 3.35, 22.62], [-5.73, 1.11, 23.0], [-7.57, 2.14, 23.46], [-1.89, 1.1, 6.66], [-3.79, 2.19, 7.72], [-3.78, 0.0, 8.29], [-3.79, 2.19, 9.97], [-5.68, 3.28, 10.54], [-1.89, 1.09, 11.6], [-1.89, 3.28, 12.95], [-1.89, 1.09, 14.0], [-3.79, 2.19, 14.55], [-1.89, 1.09, 16.27], [-3.79, 2.19, 16.83], [-3.79, 0.0, 17.87], [-3.8, 2.18, 19.22], [-5.66, 3.32, 20.29], [-1.91, 1.08, 20.81], [-1.99, 3.23, 22.66], [-1.84, 1.02, 23.07], [-4.06, 3.71, 25.21], [-3.78, 4.38, 6.66], [-5.68, 5.46, 7.72], [-5.68, 3.28, 8.29], [-5.68, 5.47, 9.97], [-5.68, -3.28, 10.54], [-3.79, 4.37, 11.6], [-3.79, 6.56, 12.95], [-3.79, 4.37, 14.0], [-5.68, 5.46, 14.55], [-3.79, 4.37, 16.27], [-5.68, 5.46, 16.83], [-5.68, 3.28, 17.87], [-5.68, 5.48, 19.23], [-5.7, -3.27, 20.31], [-3.76, 4.37, 20.8], [-3.82, 6.49, 22.5], [-3.76, 4.44, 23.19], [-5.84, 5.86, 24.52], [-7.57, 4.38, 6.66], [-7.57, -4.37, 7.72], [-9.46, 3.28, 8.29], [-7.57, -4.37, 9.97], [-1.89, 3.28, 10.54], [-7.57, 4.37, 11.6], [-5.68, -3.28, 12.95], [-7.57, 4.37, 14.0], [-7.57, -4.37, 14.55], [-7.57, 4.37, 16.27], [-7.57, -4.37, 16.83], [-9.47, 3.28, 17.87], [-7.55, -4.4, 19.23], [-1.92, 3.26, 20.28], [-7.51, 4.41, 20.89], [-5.72, -3.21, 22.64], [-7.56, 4.4, 23.2], [-7.68, -4.51, 24.38], [-7.57, -2.18, 6.66], [-1.89, 5.46, 7.72], [-1.89, 3.28, 8.29], [-1.89, 5.47, 9.97], [-3.79, 6.56, 10.54], [-7.57, -2.19, 11.6], [-7.57, 0.0, 12.95], [-7.57, -2.19, 14.0], [-1.89, 5.46, 14.55], [-7.57, -2.19, 16.27], [-1.89, 5.46, 16.83], [-1.89, 3.28, 17.87], [-1.88, 5.48, 19.22], [-3.78, 6.54, 20.25], [-7.63, -2.26, 20.84], [-7.49, -0.19, 22.58], [-7.66, -2.28, 23.21], [-1.97, 5.65, 24.33], [-1.89, 7.65, 6.66], [-1.89, -1.09, 7.72], [-3.78, 6.56, 8.29], [-1.89, -1.09, 9.97], [-3.79, 0.0, 10.54], [-1.89, 7.65, 11.6], [-1.89, 9.84, 12.95], [-1.89, 7.65, 14.0], [-1.89, -1.09, 14.55], [-1.89, 7.65, 16.27], [-1.89, -1.09, 16.83], [-3.79, 6.56, 17.87], [-1.88, -1.1, 19.24], [-3.8, 0.01, 20.26], [-1.87, 7.64, 20.86], [-7.55, -6.43, 22.48], [-1.9, 7.67, 23.08], [-1.84, -1.16, 23.72], [-6.31, -0.1, 44.4], [-6.93, -1.21, 44.49], [-6.97, 1.02, 44.39], [-2.19, 8.15, 44.21], [-1.29, 6.15, 43.43], [-5.3, 2.09, 43.17], [-8.0, 1.98, 41.71], [-4.07, 3.9, 42.22], [-7.08, 2.86, 41.91], [-8.25, -2.51, 42.05], [-7.07, -3.02, 42.06], [-7.72, 0.73, 41.71], [-3.19, 5.92, 41.88], [-9.21, 2.38, 41.55], [-2.37, 3.15, 40.58], [-6.16, -0.36, 40.41], [-1.42, 5.76, 39.08], [-0.68, 2.11, 39.08], [-2.41, 4.95, 39.08], [-8.74, 3.67, 39.08], [-5.21, 2.48, 39.08], [-1.62, 7.02, 39.08], [-6.2, 1.67, 39.08], [-7.8, -1.25, 39.08], [-7.1, -2.98, 37.68], [-8.05, 1.94, 37.68], [-6.15, -0.25, 36.27], [-2.16, 1.76, 36.27], [-2.32, 8.75, 36.27], [-3.56, 3.48, 36.28], [-2.37, 3.03, 36.27], [-3.11, 6.68, 36.27], [-1.37, 3.84, 36.27], [-7.35, 0.21, 36.28], [-5.21, 2.48, 34.9], [-1.42, 5.76, 34.9], [-7.1, -2.98, 33.52], [-8.25, 3.2, 33.52], [-0.52, 2.77, 33.52], [-6.85, 1.48, 33.52], [-8.05, 1.94, 33.52], [-7.3, -1.72, 33.52], [-1.46, 7.68, 33.52], [-3.06, 4.76, 33.52], [-2.37, 3.03, 32.11], [-6.15, -0.25, 32.11], [-1.49, 5.74, 30.76], [-2.06, 9.42, 30.73], [-8.1, 0.01, 30.89], [-6.41, 2.83, 30.78], [-5.17, 2.51, 30.82], [-1.25, 4.48, 30.67], [-4.27, 3.43, 30.77], [-2.7, 6.16, 30.74], [-7.97, 1.76, 29.39], [-7.18, -2.95, 29.3], [-2.41, 3.22, 27.84], [-5.82, 0.96, 28.37], [-3.44, 2.48, 28.01], [-2.11, 7.54, 28.03], [-5.98, -0.3, 28.16], [-2.54, 4.5, 27.76], [-7.16, -0.82, 28.2], [-1.23, 2.7, 27.78], [-5.36, 2.62, 26.65], [-8.7, -0.59, 26.51], [-7.35, 1.4, 26.13], [-1.75, 8.65, 25.39], [-8.09, 2.32, 25.68], [-7.62, 3.53, 25.51], [-3.47, 8.1, 44.4], [-4.09, 6.99, 44.49], [-2.23, -0.62, 44.39], [-5.03, -0.05, 44.21], [-4.13, -2.05, 43.43], [-0.57, 0.45, 43.17], [-3.27, 0.34, 41.71], [-6.91, -4.3, 42.22], [-2.34, 1.22, 41.91], [-5.41, 5.69, 42.05], [-4.23, 5.18, 42.06], [-2.99, -0.91, 41.71], [-6.03, -2.28, 41.88], [-4.48, 0.74, 41.55], [-7.1, 4.79, 40.58], [-3.32, 7.83, 40.41], [-4.26, -2.44, 39.08], [-5.41, 3.74, 39.08], [-5.25, -3.25, 39.08], [-4.01, 2.03, 39.08], [-0.47, 0.84, 39.08], [-4.46, -1.17, 39.08], [-1.46, 0.03, 39.08], [-4.96, 6.94, 39.08], [-4.26, 5.22, 37.68], [-3.31, 0.3, 37.68], [-3.31, 7.95, 36.27], [-6.9, 3.4, 36.27], [-5.16, 0.56, 36.27], [-6.4, -4.71, 36.28], [-7.1, 4.67, 36.27], [-5.95, -1.51, 36.27], [-6.11, 5.48, 36.27], [-2.62, -1.43, 36.28], [-0.47, 0.84, 34.9], [-4.26, -2.44, 34.9], [-4.26, 5.21, 33.52], [-3.52, 1.56, 33.52], [-5.25, 4.41, 33.52], [-2.12, -0.16, 33.52], [-3.31, 0.3, 33.52], [-4.46, 6.48, 33.52], [-4.3, -0.51, 33.52], [-5.9, -3.44, 33.52], [-7.1, 4.67, 32.11], [-3.31, 7.95, 32.11], [-4.3, -2.41, 30.65], [-4.8, 1.29, 30.94], [-3.32, -1.58, 30.67], [-1.68, 1.23, 30.65], [-0.46, 0.84, 30.69], [-5.97, 6.15, 30.58], [-7.09, -4.84, 30.7], [-5.52, -1.99, 30.68], [-3.4, 0.38, 29.26], [-4.23, 5.22, 29.27], [-7.3, 4.68, 27.87], [-1.67, -0.6, 27.92], [-8.0, 3.66, 28.15], [-4.95, -1.03, 27.98], [-3.31, 7.98, 27.93], [-6.01, -4.04, 27.58], [-4.27, 7.12, 27.83], [-6.01, 4.64, 27.8], [-0.47, 0.91, 26.54], [-4.3, -2.82, 26.62], [-3.9, -1.11, 25.21], [-4.83, 0.9, 25.13], [-3.77, 0.17, 25.24], [-2.63, 0.74, 25.34]], "largest_force_eV_per_A": 0.243}, "notes_on_the_results": {"warnings": ["CaCO₃'s bare levels, and so the dipole, are those of its partly filled plane, and may be far from a real surface's. So may the line-up, where the crystals hardly bond.", "The joined cell has rearranged, moving an atom of F in YOF by 2.0 Å and an atom of O in CaCO₃ by 1.3 Å, and another search could end elsewhere.", "The crystals have begun to react or mix, and the values include that. These atoms have lost at least half of their shortest bonds to their own crystal, and are bonded to the other: 2 F of YOF (from Y to Ca)."]}, "run_times": ["structure search with the learned potential PET-MAD and D3 (266 atoms): 1,443 s on 16 vCPUs (AMD EPYC).", "r²SCAN+rVV10 potentials and edges of a bulk crystal in our DFT code, 2 runs (6 to 10 atoms): 11 to 12 s each on 16 vCPUs (AMD EPYC, Intel Xeon).", "HSE06 band edges of a bulk crystal in our DFT code, 2 runs (6 to 10 atoms): 6 to 9 s each on 16 vCPUs (AMD EPYC).", "r²SCAN+rVV10 relaxation of a slab in our DFT code, 5 runs (126 to 266 atoms): 89 to 1,597 s each on 16 vCPUs (Intel Xeon).", "r²SCAN+rVV10 single point of a slab in our DFT code, 2 runs (266 atoms): 304 to 742 s each on 60 vCPUs (Intel Xeon).", "r²SCAN+rVV10 single point of a slab in our DFT code, 3 runs (126 to 140 atoms): 130 to 235 s each on 16 vCPUs (Intel Xeon)."]}